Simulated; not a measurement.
{"formula": "MgAuIn2", "space_group": "Cmcm", "property": "orbital make-up of the electronic states", "method": {"name": "r²SCAN, with Löwdin's projections of the states", "program": "our DFT code", "known_error": "In our tests on 61 crystals, our DFT code and VASP agreed within 0.05 eV on a centre and 1 point on a share nine times in ten, but another choice of orbitals often changes a share by 10 to 60% of itself, and typically moves a centre by 0.1 eV, or by 0.3 for an early metal's d and 0.7 for a metal's p."}, "notes": ["Our DFT code projects the states on free atoms' orbitals, made orthogonal by Löwdin's method, and our own script averages over energy, so counts and shares are approximate.", "A shell's centre is the mean energy of the middle 80% of its filled states, over all its element's atoms, and its marks are the means around their 10% and 90% points. Its count includes its share of the bonds, so a formally empty shell has one too.", "Energies are from the Fermi level, and states are counted down to −12 eV, or −17 for In 5s and In 5p. A shell may have gaps between its marks, so its centre is a mean and needn't be a level. Weight in a distant band can pull a mark far out, and the centre too.", "Densities of states are of both spins, and are converged to about 5%, except beside narrow peaks and in dips. Those at the Fermi level are averaged over about 0.1 eV, so beside a steep edge they take in its tail.", "The rest of the states lies in shells that aren't named, such as most elements' outer s, or in no orbital, as between the atoms. Most metals' empty p shells aren't projected on, so their neighbours' counts and shares take in part of that weight.", "These states are calculated without spin–orbit coupling, which would split Au 5d and In 5p."], "structure": {"cell": {"a": 4.18, "b": 9.925, "c": 8.448}, "sites": [["Mg", "4c", 0, 0.068, 0.25], ["Au", "4c", 0, 0.7805, 0.25], ["In", "8f", 0, 0.3614, 0.0459]], "relaxed_in": "r²SCAN", "starting_structure": "a guess, made by putting other elements into another crystal's structure, and relaxing or resizing it with learned potentials"}, "values": {"filled_shells": {"Au 5d": {"electrons_per_atom": 9.6, "centre_eV": -5.46, "lower_mark_eV": -6.2, "upper_mark_eV": -4.4}, "In 5s": {"electrons_per_atom": 1.2, "centre_eV": -5.88, "lower_mark_eV": -9.1, "upper_mark_eV": -1.5}, "In 5p": {"electrons_per_atom": 2.5, "centre_eV": -3.47, "lower_mark_eV": -7.5, "upper_mark_eV": -0.6}}, "states_at_the_fermi_level_per_eV_per_atom": 0.33, "mean_states_per_eV_per_atom_in_ranges_from_the_fermi_level": {"−1.5 to 0 eV": 0.34, "−0.3 to 0 eV": 0.35, "0 to 0.3 eV": 0.26, "0 to 1.5 eV": 0.3}, "shares_at_the_fermi_level_percent": {"In 5p": 54, "In 5s": 10, "Au 5d": 5, "the rest": 31}, "states_at_the_fermi_level_per_eV_per_atom_of_its_element": {"Au 5d": 0.064, "In 5s": 0.068, "In 5p": 0.36}}, "ground_state": {"method": "r²SCAN", "program": "our DFT code", "energy_above_hull_meV_per_atom": 53, "magnetic_order": "none"}, "notes_on_the_results": {"notes": ["Within 1.5 eV of the Fermi level the density of states, per eV and atom and averaged over about 0.1 eV, is highest (0.40) at +1.30 eV. Within 1.5 eV of the Fermi level it is lowest (0.18) at +0.40 eV."]}, "run_times": {"this_property": ["Our DFT code, r²SCAN single point with density of states (8 atoms, 405 k-points, 2,312-point k-mesh for the density of states): 24 s on 16 vCPUs (AMD EPYC)."]}}